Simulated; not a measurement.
{"formula": "La3YNi4", "space_group": "Pmm2", "property": "orbital make-up of the electronic states", "method": {"name": "r²SCAN, with Löwdin's projections of the states", "program": "our DFT code", "known_error": "In our tests on 61 crystals, our DFT code and VASP agreed within 0.05 eV on a centre and 1 point on a share nine times in ten, but another choice of orbitals often changes a share by 10 to 60% of itself, and typically moves a centre by 0.1 eV, or by 0.3 for an early metal's d and 0.7 for a metal's p."}, "notes": ["Our DFT code projects the states on free atoms' orbitals, made orthogonal by Löwdin's method, and our own script averages over energy, so counts and shares are approximate.", "A shell's centre is the mean energy of the middle 80% of its filled states, over all its element's atoms, and its marks are the means around their 10% and 90% points. Its count includes its share of the bonds, so a formally empty shell has one too.", "Energies are from the Fermi level, and states are counted down to −12 eV, or −17 for La 5d and Y 4d. A shell may have gaps between its marks, so its centre is a mean and needn't be a level. Weight in a distant band can pull a mark far out, and the centre too.", "Densities of states are of both spins, and are converged to about 5%, except beside narrow peaks and in dips. Those at the Fermi level are averaged over about 0.1 eV, so beside a steep edge they take in its tail.", "The rest of the states lies in shells that aren't named, such as most elements' outer s, or in no orbital, as between the atoms. Most metals' empty p shells aren't projected on, so their neighbours' counts and shares take in part of that weight.", "The d shells of La and Y are wide enough to take in part of the neighbours' states, so their weight in the filled states and at the Fermi level can be too high.", "The f shell of La is empty in the free atom, so its count is mixed in from other states, and its weight in the filled states and at the Fermi level depends much on the projection."], "structure": {"cell": {"a": 3.802, "b": 4.335, "c": 10.688}, "sites": [["La", "1a", 0, 0, 0], ["La", "1b", 0, 0.5, 0.2759], ["La", "1c", 0.5, 0, 0.5206], ["Y", "1d", 0.5, 0.5, 0.7842], ["Ni", "1a", 0, 0, 0.7254], ["Ni", "1b", 0, 0.5, 0.5859], ["Ni", "1c", 0.5, 0, 0.2136], ["Ni", "1d", 0.5, 0.5, 0.0666]], "relaxed_in": "r²SCAN", "starting_structure": "a guess, made by putting other elements into another crystal's structure, and relaxing or resizing it with learned potentials"}, "values": {"filled_shells": {"La 5d": {"electrons_per_atom": 2.4, "centre_eV": -2.01, "lower_mark_eV": -3.6, "upper_mark_eV": -0.3}, "La 4f": {"electrons_per_atom": 0.2, "centre_eV": -1.55, "lower_mark_eV": -2.8, "upper_mark_eV": -0.3}, "Y 4d": {"electrons_per_atom": 2.0, "centre_eV": -1.94, "lower_mark_eV": -3.6, "upper_mark_eV": -0.3}, "Ni 3d": {"electrons_per_atom": 8.9, "centre_eV": -1.81, "lower_mark_eV": -2.6, "upper_mark_eV": -1.1}}, "states_at_the_fermi_level_per_eV_per_atom": 0.73, "mean_states_per_eV_per_atom_in_ranges_from_the_fermi_level": {"−1.5 to 0 eV": 1.42, "−0.3 to 0 eV": 0.75, "0 to 0.3 eV": 0.82, "0 to 1.5 eV": 0.99}, "shares_at_the_fermi_level_percent": {"La 5d": 43, "Ni 3d": 20, "Y 4d": 13, "La 4f": 4, "the rest": 20}, "states_at_the_fermi_level_per_eV_per_atom_of_its_element": {"La 5d": 0.84, "La 4f": 0.082, "Y 4d": 0.74, "Ni 3d": 0.29}}, "ground_state": {"method": "r²SCAN", "program": "our DFT code", "energy_above_hull_meV_per_atom": 8, "magnetic_order": "none"}, "notes_on_the_results": {"notes": ["Within 1.5 eV of the Fermi level the density of states, per eV and atom and averaged over about 0.1 eV, is highest (3.78) at −1.45 eV. It stays above half of that from −2.53 to −1.12 eV, which reaches beyond those 1.5 eV. Within 1.5 eV of the Fermi level it is lowest (0.30) at −0.75 eV."]}, "run_times": {"this_property": ["Our DFT code, r²SCAN single point with density of states (8 atoms, 288 k-points, 1,530-point k-mesh for the density of states): 56 s on 16 vCPUs (AMD EPYC)."]}}